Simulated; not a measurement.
{"series": "Reactions of Mo(acac)3 in the gas: abstraction at C–H", "what_changes": "the other molecule", "about": "These values are gathered from the members' own records, and the series may have further members that aren't given here. A pair of members is compared in the methods that have both. The methods disagree on it if two put it in opposite orders, each by more than any stated margin, and it's otherwise too close to tell if one is within that margin. Signs are counted likewise. A percentage is null where the mean size is within the margin. Agreement between methods doesn't show that they're right.", "quantities": [{"quantity": "the reaction's enthalpy at 298 K, in kJ/mol", "methods_and_checks": ["Single points in def2-TZVPD in PySCF, on ωB97X-D3(BJ) structures (or in a few cases ωB97X-V's) that the learned potential OrbMol-v2 proposed, with harmonic thermal terms. Each is one reaction of free molecules in the gas, which was listed by rule, and the pair may react faster in another way. Against measurements on small molecules, ωB97M-V missed three of our five marks. Its reaction enthalpies are off by 7 kJ/mol on average (8%) in 27 cases with no transition metal, which passed, and by 20 (24%) in 14 with one, which missed. Its 16 rates of abstraction are off threefold on average, which passed. Its 12 other rates are off twentyfold, and their changes between like cases by 106%, which missed. The worst are its only two of transition metals: Ti(NMe2)4 with NH3 is ten million times too slow, for no known reason, and Fe(CO)4 with H2, which changes spin, 20,000 times too fast. Its 20 activation energies are off by 7 kJ/mol (42%), which missed. In that order CCSD(T), which lacks that Ti case, is off by 6%, 16%, elevenfold, eightfold and 21%. Four more cases have no calculated rate. Nearly all the rates are of silanes and germanes, and none is of Mo, W, Ru, Rh or Ir, nor of an exchange between centres, a silylation, an addition to an oxo or a transfer of O."], "members": [{"member": "Mo(acac)3 + CH3 → Mo(CH3C(O)CHC(CH2)O)(acac)2 + CH4 (acac is acetylacetonate, C5H7O2) (Mo(acac)3 as a quartet) (Mo(CH3C(O)CHC(CH2)O)(acac)2 as a triplet)", "note": "Its own record has doubts.", "ωB97M-V": -76.5, "PW6B95-D3(BJ)": -91.0, "PBE0-D3(BJ)": -74.6, "r²SCAN-D4": -80.8}, {"member": "Mo(acac)3 + H → Mo(CH3C(O)CHC(CH2)O)(acac)2 + H2 (acac is acetylacetonate, C5H7O2) (Mo(acac)3 as a quartet) (Mo(CH3C(O)CHC(CH2)O)(acac)2 as a triplet)", "ωB97M-V": -68.9, "PW6B95-D3(BJ)": -82.8, "PBE0-D3(BJ)": -63.5, "r²SCAN-D4": -89.7}, {"member": "Mo(acac)3 + OH → Mo(CH3C(O)CHC(CH2)O)(acac)2 + H2O (acac is acetylacetonate, C5H7O2) (Mo(acac)3 as a quartet) (Mo(CH3C(O)CHC(CH2)O)(acac)2 as a triplet)", "note": "Its own record has doubts.", "ωB97M-V": -127.4, "PW6B95-D3(BJ)": -138.2, "PBE0-D3(BJ)": -126.4, "r²SCAN-D4": -139.3}], "agreement": {"margin": 4.0, "all methods": {"on_each_member's_sign": {"agree": 3, "disagree": 0}, "on_each_pair's_order": {"agree": 2, "disagree": 1}}, "PW6B95-D3(BJ) against ωB97M-V": {"on_each_member's_sign": {"agree": 3, "disagree": 0}, "on_each_pair's_order": {"agree": 3, "disagree": 0}, "mean_difference": -13.1, "mean_absolute_difference_as_percent_of_the_mean_size": 14.4, "mean_absolute_difference_in_changes_between_members_as_percent_of_their_mean_size": 6.3}, "PBE0-D3(BJ) against ωB97M-V": {"on_each_member's_sign": {"agree": 3, "disagree": 0}, "on_each_pair's_order": {"agree": 3, "disagree": 0}, "mean_difference": 2.77, "mean_absolute_difference_as_percent_of_the_mean_size": 3.0, "mean_absolute_difference_in_changes_between_members_as_percent_of_their_mean_size": 7.5}, "r²SCAN-D4 against ωB97M-V": {"on_each_member's_sign": {"agree": 3, "disagree": 0}, "on_each_pair's_order": {"agree": 2, "disagree": 1}, "mean_difference": -12.3, "mean_absolute_difference_as_percent_of_the_mean_size": 13.6, "mean_absolute_difference_in_changes_between_members_as_percent_of_their_mean_size": 28.2}}}]}